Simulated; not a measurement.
{"title": "Ordered monolayers of R–COOH (R = butyl) on bare Pd(111)", "method": "Plane-wave PAW DFT in VASP 6.6.1, at 0 K with no vibrations. rev-vdW-DF2 relaxed the structures, and r²SCAN+rVV10, optB88-vdW and BEEF-vdW are single points on those. The three vdW-DFs use VASP's recommended PAW datasets at 500 eV, and r²SCAN+rVV10 harder ones at 600 eV. The single points have real-space projectors, a dipole correction and on a metal a finer mesh of k-points than the relaxations. Smearing is Gaussian, of 0.15 eV on a metal and otherwise 0.03, and energies are extrapolated to none. At each density, rigid molecules with extended chains were packed from random starts, the learned potential PET-MAD-S with D3 relaxed and varied the best of those, and DFT relaxed the lowest few. The free molecule is the lowest of up to four conformers, with its chain extended.", "known_errors": "This kind of calculation missed our marks against measured monolayers, each of which was compared at its measured density, or else at the one with the lowest energy per molecule. For 33 layers the change of work function was off by 0.5 to 0.6 eV (69 to 87%, by the functional), mostly too negative, which is about as poor as guessing one value. Only 8 of those were measured from a clean face, and there rev-vdW-DF2 was off by 0.4 eV (56%). The tilts of 22 were off by 23° (109%), mostly too large. The thicknesses of 13 were off by 18%, and the densities of 18 by 19%, both mostly too small. The energies are unchecked. A second, harder search of 55 random layers found a packing over 0.1 eV lower for 3 of them, by up to 0.3 eV (16%). It moved their changes of work function, which depend strongly on the packing, by about 0.14 eV (12%) on average, and by up to 1.6 eV. Finer k-points moved 16 layers' energies by at most 0.02 eV (0.3% on average). The layer is a perfect crystal with at most three molecules in its cell, on a flat face. So small a cell can space the heads unevenly, which overstates a layer's crowding. A real layer has disordered chains, domains and pinholes, and may rebuild the face, as thiolates do on Cu, Ag and Au by binding adatoms. The search started from the stated form of the head, with acidic protons free to move, so another form may be lower. No barrier to forming the layer, or to its falling apart, was calculated. The energies leave out the entropy that a gas loses on binding, and any solvent, so they don't by themselves say which density forms. ", "face": {"name": "bare Pd(111)", "made": "The slab was cut from the bulk crystal, with 4 atomic layers. The lowest 2 are held at the bulk's places. It keeps the lattice constants of r²SCAN+rVV10, and was relaxed again in each layer's own cell.", "caveat": "r²SCAN+rVV10 makes this slab magnetic, which is probably an artefact of the functional, and an adsorbate that quenches its moments pays for that. The values here are with no spin."}, "molecule": {"formula": "C₅H₁₀O₂", "smiles": "OC(=O)CCCC", "R": "butyl"}, "equation": "R–COOH → RCOO* + ½ H₂", "notation": "* marks what is on the face, and a negative energy is downhill from the clean face and the gas. A tilt is from the face's normal, and the thickness runs from the clean face's highest atom to each molecule's highest, both other than H, and is averaged over the cell's molecules. The change of work function is that of the vacuum level over the face, against that under the slab.", "layers": [{"molecules_per_nm²": 5.09, "area_per_molecule_Å²": 19.7, "molecules_in_the_cell": 1, "k_points": "10×10", "energy_of_the_equation_per_molecule_eV": {"rev-vdW-DF2": -0.54, "r²SCAN+rVV10": -0.69, "optB88-vdW": -0.77, "BEEF-vdW": -0.14}, "energy_per_area_in_rev-vdW-DF2_eV_per_nm²": -2.8, "change_of_work_function_eV": {"rev-vdW-DF2": -1.42, "r²SCAN+rVV10": -1.3, "optB88-vdW": -1.38, "BEEF-vdW": -1.19}, "work_function_of_the_clean_slab_eV": {"rev-vdW-DF2": 5.57, "r²SCAN+rVV10": 5.34, "optB88-vdW": 5.59, "BEEF-vdW": 5.48}, "tilt_of_each_tail_degrees": [35], "thickness_Å": 7.1, "gauche_bonds_within_the_cell's_tails": 0, "each_molecule's_bonds_to_the_face_Å": ["O–Pd 2.09, O–Pd 2.10"], "packings_relaxed_with_the_potential": 55, "DFT's_other_packings_above_it_eV_per_molecule": [0.02, 0.02]}, {"molecules_per_nm²": 4.36, "area_per_molecule_Å²": 22.9, "molecules_in_the_cell": 2, "k_points": "4×9", "energy_of_the_equation_per_molecule_eV": {"rev-vdW-DF2": -0.64, "r²SCAN+rVV10": -0.8, "optB88-vdW": -0.86, "BEEF-vdW": -0.2}, "energy_per_area_in_rev-vdW-DF2_eV_per_nm²": -2.8, "change_of_work_function_eV": {"rev-vdW-DF2": -1.25, "r²SCAN+rVV10": -1.15, "optB88-vdW": -1.19, "BEEF-vdW": -1.04}, "work_function_of_the_clean_slab_eV": {"rev-vdW-DF2": 5.56, "r²SCAN+rVV10": 5.34, "optB88-vdW": 5.57, "BEEF-vdW": 5.47}, "tilt_of_each_tail_degrees": [37, 72], "thickness_Å": 6.1, "gauche_bonds_within_the_cell's_tails": 0, "each_molecule's_bonds_to_the_face_Å": ["O–Pd 2.09, O–Pd 2.09", "O–Pd 2.09, O–Pd 2.12"], "packings_relaxed_with_the_potential": 80, "DFT's_other_packings_above_it_eV_per_molecule": [0.06, 0.12]}, {"molecules_per_nm²": 3.81, "area_per_molecule_Å²": 26.2, "molecules_in_the_cell": 1, "k_points": "8×9", "energy_of_the_equation_per_molecule_eV": {"rev-vdW-DF2": -0.62, "r²SCAN+rVV10": -0.8, "optB88-vdW": -0.85, "BEEF-vdW": -0.13}, "energy_per_area_in_rev-vdW-DF2_eV_per_nm²": -2.4, "change_of_work_function_eV": {"rev-vdW-DF2": -0.95, "r²SCAN+rVV10": -0.87, "optB88-vdW": -0.92, "BEEF-vdW": -0.76}, "work_function_of_the_clean_slab_eV": {"rev-vdW-DF2": 5.6, "r²SCAN+rVV10": 5.34, "optB88-vdW": 5.59, "BEEF-vdW": 5.47}, "tilt_of_each_tail_degrees": [73], "thickness_Å": 5.2, "gauche_bonds_within_the_cell's_tails": 0, "each_molecule's_bonds_to_the_face_Å": ["O–Pd 2.09, O–Pd 2.11"], "packings_relaxed_with_the_potential": 71, "DFT's_other_packings_above_it_eV_per_molecule": [0.09, 0.1]}], "between_the_densities": {"molecules_per_nm²_with_the_lowest_energy_per_molecule": {"rev-vdW-DF2": 4.36, "r²SCAN+rVV10": 3.81, "optB88-vdW": 4.36, "BEEF-vdW": 4.36}, "one_density_is_within_0.05_eV_of_the_lowest_in_every_method": true, "energy_of_each_added_molecule_eV": {"from 3.81 to 4.36 per nm²": {"rev-vdW-DF2": -0.8, "r²SCAN+rVV10": -0.8, "optB88-vdW": -1.0, "BEEF-vdW": -0.7}, "from 4.36 to 5.09 per nm²": {"rev-vdW-DF2": 0.1, "r²SCAN+rVV10": 0.0, "optB88-vdW": -0.2, "BEEF-vdW": 0.2}}, "note": "An added molecule's energy is a small difference between two layers, which magnifies their errors several times."}, "structure_of_one_layer": {"molecules_per_nm²": 5.09, "cell_Å": [[-4.126, 2.382, 0.0], [-0.0, -4.765, 0.0], [0.0, 0.0, 36.0]], "atoms_Å": ["Pd -1.38 -0.79 1.00 held", "Pd 0.00 -1.59 3.25 held", "Pd -2.74 0.01 5.52", "Pd -1.34 -0.82 7.80", "Pd -2.75 -3.18 1.00 held", "Pd -1.38 -3.97 3.25 held", "Pd -4.13 -2.41 5.52", "Pd -2.71 1.56 7.81", "Pd 0.00 -3.18 1.00 held", "Pd -2.75 -1.59 3.25 held", "Pd -1.38 -2.39 5.49", "Pd -4.10 -0.81 7.72", "O -1.57 -0.95 9.87", "C -2.26 -1.86 10.43", "O -2.71 -2.93 9.89", "C -2.63 -1.63 11.88", "C -1.65 -0.78 12.68", "C -2.14 -0.50 14.10", "C -1.15 0.32 14.92", "H -2.81 -2.60 12.36", "H -3.62 -1.12 11.84", "H -0.67 -1.30 12.71", "H -1.47 0.17 12.14", "H -3.11 0.02 14.05", "H -2.33 -1.46 14.61", "H -1.54 0.53 15.93", "H -0.19 -0.20 15.03", "H -0.95 1.29 14.44"]}, "run_times": ["rev-vdW-DF2 relaxation of a molecule in VASP, with the learned potential PET-MAD-S choosing the steps, 2 runs (17 atoms): 191 to 204 s each on 32 vCPUs (AMD EPYC).", "single points of a molecule in VASP, in rev-vdW-DF2, optB88-vdW, BEEF-vdW (17 atoms): 233 s on 32 vCPUs (AMD EPYC).", "single points of a molecule in VASP, in r²SCAN+rVV10 (17 atoms): 247 s on 32 vCPUs (Intel Xeon).", "rev-vdW-DF2 relaxation of a molecule in VASP, with the learned potential PET-MAD-S choosing the steps (2 atoms): 160 s on 8 vCPUs (AMD EPYC).", "single points of a molecule in VASP, in rev-vdW-DF2, optB88-vdW, BEEF-vdW (2 atoms): 206 s on 8 vCPUs (AMD EPYC).", "single points of a molecule in VASP, in r²SCAN+rVV10 (2 atoms): 183 s on 8 vCPUs (AMD EPYC).", "search over packings with the learned potential PET-MAD-S and D3, 2 runs (28 to 32 atoms): 111 to 206 s each on 16 vCPUs (AMD EPYC, Intel Xeon).", "rev-vdW-DF2 relaxation in VASP, with the learned potential PET-MAD-S choosing the steps, 14 runs (12 to 32 atoms): 416 to 1,512 s each on 16 vCPUs (AMD EPYC).", "single points in VASP, in rev-vdW-DF2, optB88-vdW, BEEF-vdW, 8 runs (12 to 32 atoms): 1,267 to 2,910 s each on 16 vCPUs (AMD EPYC, Intel Xeon).", "single points in VASP, in r²SCAN+rVV10, 6 runs (12 to 60 atoms): 2,316 to 5,502 s each on 32 vCPUs (AMD EPYC).", "single points in VASP, in rev-vdW-DF2, with spin, 2 runs (28 to 32 atoms): 851 to 910 s each on 16 vCPUs (AMD EPYC, Intel Xeon).", "search over packings with the learned potential PET-MAD-S and D3 (60 atoms): 342 s on 32 vCPUs (Intel Xeon).", "rev-vdW-DF2 relaxation in VASP, with the learned potential PET-MAD-S choosing the steps, 3 runs (60 atoms): 1,430 to 3,190 s each on 32 vCPUs (AMD EPYC, Intel Xeon).", "single points in VASP, in rev-vdW-DF2, optB88-vdW, BEEF-vdW, 2 runs (60 atoms): 2,628 to 2,886 s each on 32 vCPUs (AMD EPYC, Intel Xeon).", "single points in VASP, in rev-vdW-DF2, with spin (60 atoms): 1,331 s on 32 vCPUs (AMD EPYC)."]}